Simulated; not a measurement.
{"formula": "Sr2GeTe4", "space_group": "Ama2", "property": "orbital make-up of the electronic states", "method": {"name": "r²SCAN+rVV10, with Löwdin's projections of the states", "program": "our DFT code", "known_error": "In our tests on 61 crystals, our DFT code and VASP agreed within 0.05 eV on a centre and 1 point on a share nine times in ten, but another choice of orbitals often changes a share by 10 to 60% of itself, and typically moves a centre by 0.1 eV, or by 0.3 for an early metal's d and 0.7 for a metal's p."}, "notes": ["Our DFT code projects the states on free atoms' orbitals, made orthogonal by Löwdin's method, and our own script averages over energy, so counts and shares are approximate.", "A shell's centre is the mean energy of the middle 80% of its filled states, over all its element's atoms, and its marks are the means around their 10% and 90% points. Its count includes its share of the bonds, so a formally empty shell has one too.", "Energies are from the valence-band top, and states are counted down to −17 eV. A shell may have gaps between its marks, so its centre is a mean and needn't be a level. Weight in a distant band can pull a mark far out, and the centre too.", "The shares of the highest filled and the lowest empty state are means over any states that are degenerate with them. Those within 0.3 eV can differ, since a flatter band nearby can outweigh that state.", "The rest of the states lies in shells that aren't named, such as most elements' outer s, or in no orbital, as between the atoms. Most metals' empty p shells aren't projected on, so their neighbours' counts and shares take in part of that weight.", "The empty d shell of Sr is projected on for the shares, and not for the counts.", "The d shell of Sr is wide enough to take in part of the neighbours' states, so its weight in the filled states can be too high.", "These states are calculated without spin–orbit coupling, which would split Te 5p.", "The remaining notes are on the crystal's structure and ground state.", "Without spin–orbit coupling, a narrow gap in r²SCAN+rVV10 of a compound of Sb, Te, Hg or Tl can be too wide as well as too narrow.", "With spin–orbit coupling a gap in r²SCAN+rVV10 is usually too narrow, so it needn't be nearer the real one than the gap without."], "caution": "The crystal's structure or ground state is in some doubt; see the notes after the results.", "structure": {"cell": {"a": 11.079, "b": 11.222, "c": 7.955}, "sites": [["Sr", "4a", 0, 0, 0], ["Sr", "4b", 0.25, 0.2017, 0.4401], ["Ge", "4b", 0.25, 0.278, 0.9647], ["Te", "4b", 0.25, 0.0746, 0.8054], ["Te", "4b", 0.25, 0.4381, 0.729], ["Te", "8c", 0.0548, 0.287, 0.1448]], "relaxed_in": "r²SCAN+rVV10", "starting_structure": "a guess, made by putting other elements into another crystal's structure, and relaxing or resizing it with learned potentials"}, "values": {"filled_shells": {"Ge 4s": {"electrons_per_atom": 1.4, "centre_eV": -8.95, "lower_mark_eV": -11.9, "upper_mark_eV": -6.2}, "Ge 4p": {"electrons_per_atom": 2.5, "centre_eV": null, "lower_mark_eV": null, "upper_mark_eV": -1.6}, "Te 5s": {"electrons_per_atom": 1.8, "centre_eV": -10.24, "lower_mark_eV": -11.6, "upper_mark_eV": -6.9}, "Te 5p": {"electrons_per_atom": 4.8, "centre_eV": -1.66, "lower_mark_eV": -3.8, "upper_mark_eV": -0.4}}, "shares_within_0.3_eV_of_the_valence_band_top_percent": {"Te 5p": 87, "Sr 4d": 8, "Ge 4p": 2, "Te 5s": 1, "the rest": 2}, "shares_within_0.3_eV_of_the_conduction_band_bottom_percent": {"Te 5p": 48, "Ge 4s": 31, "Sr 4d": 15, "Ge 4p": 1, "Te 5s": 1, "the rest": 5}, "shares_of_the_highest_filled_state_percent": {"Te 5p": 85, "Sr 4d": 12, "Te 5s": 1, "Ge 4p": 1, "the rest": 1}, "shares_of_the_lowest_empty_state_percent": {"Te 5p": 46, "Ge 4s": 33, "Sr 4d": 15, "Ge 4p": 1, "the rest": 5}}, "ground_state": {"method": "r²SCAN+rVV10", "program": "our DFT code", "energy_above_hull_meV_per_atom": 34, "magnetic_order": "none"}, "notes_on_the_results": {"notes": ["Part of Ge 4p lies far down, among the s bands, which pull its lower mark down to −10.4 eV, and can pull its centre too, which comes out at −4.41 eV, so neither is given as a value.", "The remaining notes are on the crystal's structure and ground state.", "Learned potentials relaxed some other structures of this formula and put them higher, and DFT didn't calculate them, so one may still be lower."]}, "run_times": {"this_property": ["Our DFT code, r²SCAN+rVV10 single point with density of states, 2 runs (14 atoms, 75 k-points, 405-point k-mesh for the density of states): 76 to 82 s each on 16 vCPUs (AMD EPYC).", "Of these, the runs added for the analysis of the shells (methods run: r²SCAN+rVV10) used 22 vCPU-minutes.", "Of these, the runs added for the analysis of the band edges (methods run: r²SCAN+rVV10) used 20 vCPU-minutes.", "A calculation may also rest on runs that weren't added for it."]}}